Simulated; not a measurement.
{"formula": "SrMnN2", "space_group": "Cmce", "property": "magnetocrystalline anisotropy and orbital moments", "method": {"name": "r²SCAN with spin–orbit coupling, in the projected form, by second variation, without the spins' canting", "program": "dft", "known_error": "Our tests hardly cover such a crystal, and so don't give its error. r²SCAN has no unique form for spins that can tilt. On 60 random magnets with small cells, in the DFT code but with older PAW data and coarser k-meshes, the spin–orbit part in its multicollinear form, which we trust less, differed from the projected form's by a median of 21%, and had the other sign for 6."}, "notes": ["These values belong to the calculated collinear order, which may well not be the real one, and another order would have others.", "In the calculated order, spins are opposed in all of the Mn–Mn pairs at 2.51 Å and in none at 3.18 Å. The real crystal's pattern can be another.", "The anisotropy is for 0 K, and includes the dipolar energy. We haven't tested the orbital moments against measurements.", "An element's sites are numbered as they come in the structure.", "The remaining notes are on the crystal's structure and ground state.", "r²SCAN can choose the wrong magnetic order, or give one to a crystal that really has none."], "caution": "Some of these results are doubtful; see the notes after them.", "values": {"anisotropy_constant_MJ_per_m3": 0.096, "anisotropy_energy_meV_per_magnetic_atom": 0.034, "easy_axis": "a", "hard_axis": "c", "direction_is_clear_of_the_known_error": false, "orbital_moments_μB": {"spins along a": {"Mn": -0.014, "N1": 0.0, "N2": -0.001}, "spins along b": {"Mn": -0.015, "N1": -0.003, "N2": -0.004}}}, "structure": {"cell": {"a": 5.468, "b": 11.468, "c": 7.307}, "sites": [["Sr", "8f", 0, 0.1702, 0.0738], ["Mn", "8f", 0, 0.0641, 0.6394], ["N", "8e", 0.25, 0.3595, 0.25], ["N", "8f", 0, 0.099, 0.4005]], "relaxed_in": "r²SCAN", "starting_structure": "a guess, made by putting other elements into a structure that a learned potential had relaxed, and scaling its cell"}, "ground_state": {"method": "r²SCAN", "program": "dft", "energy_above_hull_meV_per_atom": 36, "magnetic_order": "antiferromagnetic"}, "notes_on_the_results": {"notes": ["These values may be far off, even in sign, since it is an insulator whose Mn has 3 of one spin's d orbitals, and none of the other's, over 80% full, but doesn't lie in an octahedron of anions.", "Spin–orbit coupling is added to the collinear state by second variation. In r²SCAN the spin moments within atomic spheres are Mn ±1.91, N1 ±0.06 μB. Without spin–orbit coupling, and on a rough k-mesh, the gap is about 0.2 eV.", "The easiest direction comes out as a. Spins along b cost 0.0343 meV per magnetic atom more, and along c, the hardest, 0.3836. The barrier between the first two is K = 0.096 MJ/m³, to within about 0.006 from the k-points and their smearing. K is less than semilocal functionals usually miss by in an insulator, so which direction is easier isn't settled.", "In meV per magnetic atom, the energy along b less that along a is made of +0.0120 from spin–orbit coupling in second variation and +0.0223 from the dipolar fields between the atoms (without a sample's shape). Half the change in each element's spin–orbit energy is Sr −0.0089, Mn +0.0153, N +0.0054. That splits what two elements cause together equally between them, and would add up to the first part if second order were exact.", "Orbital moments are means over a site's atoms, projected on orthogonalised (Löwdin) atomic orbitals, in second variation, and positive where parallel to the atom's spin.", "The dipolar part is summed over the spin density of the run without spin–orbit coupling. It leaves out each atom's field on itself, taking an atom to be all the points that lie nearest to it. With touching spheres as the atoms, it would be +0.0256 meV per magnetic atom, in place of +0.0223.", "In its projected form, r²SCAN sees the spin density only along the direction that is being tested, so a tilt of the spins away from that direction has no exchange field. Symmetry lets the spins cant when they lie along some of these directions. The projected form leaves out the energy of that canting, which can exceed the whole anisotropy, and reverse its sign. Second variation in the multicollinear form, which includes canting but can also give an ion a false anisotropy, above all one of spin ½, would make the whole energy along b less that along a +0.0175 meV per magnetic atom, in place of +0.0343.", "The finest k-mesh has 2,430 points, with a smearing of 0.05 eV. The directions are compared by their free energies at that smearing. The PAW data and the cutoff, of 561 eV, are the defaults of the DFT code.", "The remaining notes are on the crystal's structure and ground state.", "The crystal's relaxation moved far from the starting structure.", "Calculated moments can open a gap as narrow as this crystal's in one that is really a metal, as r²SCAN's do in TaSe₂, though a real gap may also be wider."]}, "run_times": {"this_property": ["r²SCAN single point (16 atoms, 90 k-points, spin-polarised): 47 s on 4 vCPUs (Intel Xeon).", "NumPy and SciPy, dipolar sum over the spin density: 15 s on 4 vCPUs (Intel Xeon).", "r²SCAN single point with force-theorem magnetic anisotropy, continued from the converged state, 3 runs (16 atoms, 90 k-points, spin-polarised): from 6.1 min (720-point k-mesh for the non-self-consistent bands) to 15 min (2,430-point k-mesh for the non-self-consistent bands) on 4 vCPUs (Intel Xeon), summing to 29 min.", "Together these used 2.0 vCPU-hours."]}}